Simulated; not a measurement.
{"film": "amorphous In–Ga oxide (In:Ga = 2:1)", "defect": "one F in place of an O", "series": "F atoms in place of O in amorphous In–Ga oxide (In:Ga = 2:1), from site to site", "method": "Plane-wave PAW DFT in our DFT code, at the one k-point (¼, ¼, ¼) and at the film's own fixed lattice. r²SCAN found the structures, with the middle of a smooth cutoff at 330 eV in the searches and then at 540 eV. HSE06, DD-PBE0 and HISS are single points at those structures, at 510 eV. DD-PBE0 has 1/ε∞ = 0.259 of exact exchange, by the film's calculated ε∞, and HISS is a double range-separated hybrid. An even number of electrons was relaxed without spin, and then tested for a lower magnetic state in r²SCAN, but not in the hybrids. \"HSE06, relaxed\" is no single point, but has each structure converged again in HSE06. At each charge DFT relaxed starting structures about the site. Where a first round of those gave a form of the wanted sort, with an even number of electrons, a learned potential proposed more. The lowest form of that sort was taken, which needn't be the lowest in the cell. Where hops were searched, it then settled, step by step, into any lower minimum that it reaches with its charge kept, either over less than 0.2 eV or, if that minimum is no hop away, by a way no higher than its lowest hop. The film wasn't annealed about it. At +1 it's the ion F⁻ at the chosen O's site, or within 2.5 Å of it. At −1, r²SCAN searched for a form that traps two further electrons on metals, of which one lies within 4.2 Å of that site or of the ion. Where there is none, or the level (+1/−1) lies over the conduction edge, it's a shallow donor as far as this search shows, and any such trap is at most metastable. Its starts had the ion at or beside its site, so that form and level are for an ion that has had no time to diffuse away. Parting into a neutral vacancy and a distant ion is often lower, and is estimated apart, where both were calculated. That adds the vacancy's formation energy to that of the added ion that is its cell's lowest in r²SCAN, with no interaction or barrier. Charge 0 wasn't searched, since all three traps of one electron that we tested gave it to the band in a larger cell. A hop moves the defect by over 1.5 Å, or changes which anions are bonded to each other. It keeps its charge all the way, and in r²SCAN has a barrier back of at least 0.15 eV. Ways on which the charge leaves for a band weren't aimed at, and don't count. A move of under 2.5 Å counts only if the ion both loses a metal and gains one. Changing places with an O was hardly searched. A hop may only cross the void that it's in, and leaving that can take several times as much, so the lowest doesn't show how mobile it is. Its hops were aimed at places between the film's atoms. Most leave its own site vacant, though an O may move in. Those by way of a second vacancy, which may be far lower, weren't searched. A hop's barrier is r²SCAN's highest saddle over the start, with no zero-point energy or correction for images. Where it has several, those within 0.1 eV of that one were tested too, and some lower ones, as where its prefactor is large. Its rate adds the waiting time over any of them that lengthens the wait by a quarter or more in some method. An untested one may still be the slowest. A rate is along that one way, and counts no time in any minimum but the start. A hop's end may fall further. A single hop may be undone, so these aren't the activation energies of diffusion. Climbing-image nudged elastic bands (NEBs) ran towards the likeliest neighbouring minima. A saddle was sought at each hump, and any that converged was relaxed down both sides, until saddles, or NEBs with no hump, joined the two ends, or a few rounds had run. The lowest hops found are given, with each sort of end in turn. Rates are from harmonic transition-state theory with quantum modes and no thermal expansion, times Skodje and Truhlar's tunnelling factor for a parabolic barrier. A prefactor is one saddle's rate divided by exp(−barrier/kT), so it includes the zero-point energy, which the barrier leaves out. Every method's rate has r²SCAN's prefactor, in which any other mode within 15 cm⁻¹ of zero counts as 15. The modes are the whole cell's, at the lower cutoff. Structures and charges are r²SCAN's. A way that was still unjoined after a few rounds of NEBs was dropped, unless those put it under every joined hop, in which case more were run. In, Ga and Zn count as bonded to O, F or N within 2.65, 2.35 and 2.5 Å, and to Cl within 0.35 more. Two anions are bonded within 2.1 Å, or 2.3 with Cl. A metal's count of O leaves out an added O₂. Its bond to O is broken or made if it passes that length by 0.15 Å on both sides.", "film's_making": "The film is modelled by 8 cubic, periodic and stoichiometric cells of 180 atoms, with no surface and no hydrogen of their own. A learned potential cooled each from a melt, at 10 K/ps from 1,900 to 700 K, at no pressure. r²SCAN relaxed the cells to zero pressure, though a cube keeps a shear stress of about 1 GPa, and aged them: it put a vacancy (neutral, and +2) or a proton at each O, or a hydride beside each metal atom, relaxed, undid that and relaxed again, and kept any form that was over 0.04 eV lower with no O–O or metal–metal bond. A wider search can still find lower ones. A sputtered or ALD film isn't made so, and its structure may differ.", "known_errors": "At 14 sites of seven such defects in two compositions, r²SCAN's search was repeated with about twice the starts and paths. Two, of F and Cl in an O's place, found lower starts and hadn't ended. Of the others' 14 lowest barriers, eight stayed within 0.05 eV, and six fell, by 3 to 23%, so a lower hop is often missed. Converged again in cells four times as large, in r²SCAN at the lower cutoff, 13 barriers moved by 0.06 eV (root mean square; 4% of their mean), and one of them by about 20%. Another, which moves 26 atoms, didn't converge there. At the same structures, 94 r²SCAN barriers, none of them O₂'s, differed in VASP by 0.05 eV (root mean square; 4% of their mean), and the oxide ion's by 9%. Against the RPA at the same structures, 131 barriers of F, Cl, N₂ and the oxide ion differed by 8% in r²SCAN, 4% in HSE06, 5% in DD-PBE0 and 14% in HISS (root mean squares, over their mean of 1.3 eV). These defects' prefactors weren't tested, and nor was the harmonic approximation.", "lab_check": "We know of no measured barrier or rate that is surely this defect's, so these values are unchecked.", "cell": {"atoms": "In48 Ga24 O108", "side_Å": 13.25, "film's_density_g/cm³": 6.44}, "site": "cell 1, site 134 (In3Ga), an O that was chosen at random, apart from its cell's others", "charges": [{"charge": "+1", "start": {"it_is": "a fluoride ion", "its_anions": [{"atom": "F", "its_metals_(and_how_many_O_each_has)": "Ga at 2.14 Å (4 O), In at 2.17 Å (5 O), In at 2.19 Å (5 O)", "Bader_charge_e": -0.81}]}, "search": "18 relaxations at neighbouring places, 14 NEBs and 16 saddles, some of which may be the same", "hops": [{"hop": "F moves to another place", "its_move_Å": 3.91, "its_metals": {"kept": "none", "lost": "In2Ga", "gained": "Ga2"}, "from_its_site_at_the_start_and_the_end_Å": [0.6, 3.4], "an_O_ends_within_1_Å_of_where_it_was": false, "saddles_on_the_way": 3, "film's_change": {"furthest_move": "F by 3.91 Å", "move_over_0.5_Å": "1 F and 5 O", "bonds_broken": "4 In–O and 2 Ga–O", "bonds_made": "4 In–O"}, "saddle": {"its_unstable_mode_moves_most": "F", "its_anions": [{"atom": "F", "its_metals_(and_how_many_O_each_has)": "Ga at 2.02 Å (4 O), Ga at 2.22 Å (5 O)", "Bader_charge_e": -0.82}], "atoms_within_3.5_Å_of_the_moving_F_xyz": "F 0.00 0.00 0.00; Ga 0.53 -1.65 -1.03; Ga -2.18 0.05 -0.46; O -0.86 -0.95 -2.08; O 2.19 -1.32 -0.14; O -1.53 1.71 -1.24; O -2.33 -0.38 1.32; Ga 0.03 2.67 -0.53; O 2.08 0.61 1.74; Ga 1.95 -1.20 1.90; O -0.55 2.70 1.21; O 0.46 -2.22 2.01; In 2.96 0.74 -0.17; O -0.37 -3.08 -0.31; O 1.91 2.56 -0.34; In 0.76 1.88 2.56; In -0.75 0.85 -3.08; In -1.64 -2.24 1.86", "imaginary_wavenumber_cm⁻¹": 92}, "end": {"it_is": "a fluoride ion", "its_anions": [{"atom": "F", "its_metals_(and_how_many_O_each_has)": "Ga at 1.95 Å (4 O), Ga at 2.01 Å (4 O)", "Bader_charge_e": -0.81}]}, "end_over_the_start_eV": {"r²SCAN": 0.95, "HSE06": 0.75, "DD-PBE0": 0.73, "HISS": 0.48, "HSE06, relaxed": 0.66}, "barrier_eV": {"r²SCAN": 1.12, "HSE06": 0.88, "DD-PBE0": 0.87, "HISS": 0.68, "HSE06, relaxed": 0.84}, "barrier's_range_across_methods": {"eV": 0.43, "percent_of_their_mean": 49}, "zero-point_change_eV": 0.04, "rates": {"100 °C": {"prefactor_THz": 5.7, "log10_of_the_rate_per_second": {"r²SCAN": -2.3, "HSE06": 0.9, "DD-PBE0": 1.0, "HISS": 3.5, "HSE06, relaxed": 1.4}, "range_in_decades": 5.8}, "250 °C": {"prefactor_THz": 7.4, "log10_of_the_rate_per_second": {"r²SCAN": 2.1, "HSE06": 4.4, "DD-PBE0": 4.5, "HISS": 6.3, "HSE06, relaxed": 4.7}, "range_in_decades": 4.2}, "400 °C": {"prefactor_THz": 8.3, "log10_of_the_rate_per_second": {"r²SCAN": 4.6, "HSE06": 6.3, "DD-PBE0": 6.4, "HISS": 7.8, "HSE06, relaxed": 6.6}, "range_in_decades": 3.2}}}], "barriers_of_the_other_hops_that_were_found,_in_r²SCAN_at_the_lower_cutoff_eV": [1.32, 1.57, 1.74, 1.98, 2.32], "notes": ["r²SCAN's search also met a minimum 0.29 eV under the start, with the defect 3.2 Å away and 2 of the atoms moved by over 0.5 Å."]}], "note_on_the_runs": "A run of rough relaxations has up to four, with the time of all and the steps of the longest.", "run_times": ["rough r²SCAN relaxations of a search, in our DFT code, 5 runs (180 atoms): 410 to 1,352 s each on 4 vCPUs (AMD EPYC, Intel Xeon).", "rough r²SCAN bands, with their saddles and descents, in our DFT code, 14 runs (180 atoms): 445 to 9,019 s each on 4 vCPUs (AMD EPYC, AMD EPYC 9755, Intel Xeon).", "r²SCAN saddle search and single point, in our DFT code (180 atoms): 380 s on 8 vCPUs (Intel Xeon 6975P-C).", "single points in HSE06, DD-PBE0, HISS, with the search for lower states, in our DFT code, 2 runs (180 atoms): 41 to 68 s each on one H100.", "HSE06 saddle search and single point, in our DFT code (180 atoms): 39 s on one H100.", "r²SCAN relaxation and single point, in our DFT code (180 atoms): 251 s on 8 vCPUs (AMD EPYC 9755).", "HSE06 relaxation and single point, in our DFT code (180 atoms): 33 s on one H100.", "the whole cell's rough r²SCAN force constants, by finite differences, in our DFT code, 2 runs (180 atoms): 241 to 245 s each on one H100."]}